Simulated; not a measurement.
{"material": "P6₃/mmc BaNiO₃(10-10) on R-3m Sr₃V₂O₈(0001)", "family": "junctions of semiconductors and insulators", "design": {"substrate": "Sr3V2O8", "film": "BaNiO3", "fit": 1}, "method": "One abrupt interface between two stoichiometric slabs in vacuum, at 0 K, with the film strained to the substrate. Indices are on the axes of each space group's standard setting. Each crystal was relaxed beforehand in r²SCAN+rVV10 in VASP. The learned potential PET-MAD ranked its faces and endings, and with D3 chose the arrangement, and but for magnetic metals and some other magnets set the film's thinning and inner displacements and each slab's far face, which DFT holds as they are. r²SCAN+rVV10 in our DFT code (PAW, 480 eV, dipole correction) relaxed up to 6 Å on each side of the interface, and the same atoms of each slab alone, for up to three pairs of endings. The values are those of the pair with the highest work of separation less the cost of its two cuts, which is the potential's less what the bare slabs gain in DFT. Band edges are those of the unstrained bulk crystals in HSE06, plus any spin–orbit shift from r²SCAN in VASP, lined up by the atoms' potentials in each slab's middle, and followed to the interface along any field there.", "check_against_measurements": {"summary": "The valence offsets were compared with published measurements on 103 pairs, whatever face was measured, and the conduction offsets on 40, many of them derived from measured gaps. They were 0.91 and 0.93 eV off (root mean square). Half of the valence offsets were within 0.38 eV, but 19 missed by over 1 eV, and the worst by 3.9 eV. Sorted afterwards, those with a face that is said to be made neutral by a partly filled plane, or with a warning of a field, did no better than predicting no change, and those with a gap of over 6 eV were about 1.2 eV off. The work and the dipole are unchecked. About a fifth of the library was added after this comparison: most of its magnets, ordered alloys and semimetals, every crystal of over 24 atoms, and those with Pr, Nd or a noble gas.", "properties": {"valence offset": {"bar": "missed, with a mean error in a change of 0.92 eV, against a bar of 0.35 and 1.76 for predicting no change", "least_change_taken_as_resolved": "0.95 eV"}, "conduction offset": {"bar": "missed, with a mean error in a change of 0.70 eV, against a bar of 0.35 and 1.42 for predicting no change", "least_change_taken_as_resolved": "0.95 eV"}}}, "known_limit": "Our DFT code often warns that a k-mesh, which is shifted off Γ, lacks the crystal's symmetry. For 107 bulk crystals with that warning, the HSE06 gaps were within 0.1 eV of VASP's. Its effect on the slabs is untested.", "warnings": ["Nothing tests how far the two crystals would react in time, or whether this interface could be grown. Other faces, endings or oxygen contents can give very different values."], "substrate": {"formula": "Sr3V2O8", "space_group": "R-3m", "lattice_lengths_A": [5.579, 5.579, 20.135], "face": "(0001)", "cells_in_the_ending": 1, "outer_planes_before_relaxing": "Sr, O₃ at 0.6 Å, V at 1.2 Å, SrO at 2.5 Å", "on_the_relaxed_bare_face": "each element's outermost atom lies at a depth of 0.0 Å for Sr, 0.3 Å for O and 1.0 Å for V", "hse06_gap_eV": 5.23, "r2scan_rvv10_gap_without_spin_orbit_coupling_eV": 4.06, "spin_orbit_coupling_included": true, "bare_ionisation_energy_eV": 5.34, "bare_electron_affinity_eV": 0.1}, "film": {"formula": "BaNiO3", "space_group": "P6_3/mmc", "lattice_lengths_A": [5.616, 5.616, 4.764], "face": "(10-10)", "cells_in_the_ending": 1, "outer_planes_before_relaxing": "BaO, O₂ at 0.9 Å, Ni₂ at 1.6 Å, O₂ at 2.3 Å", "on_the_relaxed_bare_face": "each element's outermost atom lies at a depth of 0.0 Å for O, 0.0 Å for Ba and 1.4 Å for Ni", "note": "The lattice lengths are the unstrained crystal's, and the bare levels the strained film's.", "hse06_gap_eV": 3.2, "r2scan_rvv10_gap_without_spin_orbit_coupling_eV": 1.62, "spin_orbit_coupling_included": true, "bare_ionisation_energy_eV": 5.29, "bare_electron_affinity_eV": 2.1}, "fit": "2 cells of BaNiO₃(10-10) on 2 of Sr₃V₂O₈(0001), with [1-210] along [1-210], in 53.9 Å² and 178 atoms; the film is strained by +1.4% and −0.7% in the plane and +0.2% along its normal", "values": {"valence_offset_eV": -0.12, "conduction_offset_eV": -2.16, "work_of_separation_J_per_m2": 1.13, "shortest_distance_across_A": 2.55, "interface_dipole_eV": -0.17, "alignment": "between types I and II, as the two valence edges are nearly level"}, "standard_errors": {}, "definitions": {"valence_offset_eV": "The film's valence edge less the substrate's.", "conduction_offset_eV": "The film's conduction edge less the substrate's.", "work_of_separation_J_per_m2": "The energy to part the interface into two relaxed slabs, with the film still strained.", "shortest_distance_across_A": "The shortest distance between an atom of the substrate and one of the film.", "interface_dipole_eV": "How far joining raises the film's levels against the substrate's, from where a common vacuum level puts them."}, "search": ["the learned potential PET-MAD, with D3's dispersion, relaxed 32 placings, and has a work of separation of 1.18 J/m² for this one", "Sr₃V₂O₈ ends, before relaxing and in one cell of its face, in Sr, O₃ at 0.6 Å, V at 1.2 Å, SrO at 2.5 Å", "BaNiO₃ ends, before relaxing and in one cell of its face, in BaO, O₂ at 0.9 Å, Ni₂ at 1.6 Å, O₂ at 2.3 Å"], "other_endings": [], "bonding": "shortest distance across 2.55 Å (O–Sr, the film's atom first); contacts within 1.17 times their covalent radii and 0.7 Å of both atoms' shortest: O–Sr 7.4 per nm² at 2.55–2.68 Å, Ba–O 11.1 per nm² at 2.59–3.25 Å", "structure": {"cell_A": [[5.579, 0.0, 0.0], [0.0, 9.663, 0.0], [0.0, 0.0, 56.0]], "symbols": "Sr O O O V O Sr O V O O O Sr Sr O O O V O Sr O V O O O Sr Sr O O O V O Sr O V O O O Sr Sr O O O V O Sr O V O O O Sr Sr O O O V O Sr O V O O O Sr Sr O O O V O Sr O V O O O Sr Ba O O O Ni Ni O O O Ba Ba O O O Ni Ni O O O Ba Ba O O O Ni Ni O O O Ba Ba O O O Ni Ni O O O Ba Ba O O O Ni Ni O O O Ba Ba O O O Ni Ni O O O Ba Ba O O O Ni Ni O O O Ba Ba O O O Ni Ni O O O Ba Ba O O O Ni Ni O O O Ba Ba O O O Ni Ni O O O Ba", "substrate_atoms": 78, "positions_from_the_learned_potential_A": [[5.48, 0.01, 6.62], [4.23, 2.18, 7.05], [1.51, 2.73, 7.25], [5.21, 4.95, 6.86], [2.74, 1.61, 7.63], [2.98, 4.67, 8.9], [5.41, 3.41, 9.04], [2.88, 1.29, 9.31], [2.78, 4.83, 10.58], [1.4, 3.99, 11.11], [4.16, 4.08, 11.25], [5.51, 1.63, 11.07], [2.79, 1.61, 11.72], [0.0, 3.22, 13.14], [1.4, 0.81, 13.74], [4.18, 0.81, 13.74], [2.79, 3.22, 13.74], [2.79, 4.83, 14.32], [5.58, 3.22, 15.55], [2.79, 1.61, 15.78], [2.79, 4.83, 16.02], [5.58, 3.22, 17.25], [4.18, 2.42, 17.83], [1.4, 2.42, 17.83], [2.79, 0.0, 17.83], [2.79, 4.83, 18.43], [2.79, 1.61, 19.85], [1.2, 4.17, 20.35], [4.01, 3.83, 20.61], [0.14, 1.63, 20.34], [5.56, 3.19, 21.03], [3.48, 1.29, 22.19], [0.3, 0.12, 22.45], [0.41, 3.04, 22.67], [3.39, 1.63, 23.84], [2.09, 0.73, 24.49], [4.83, 1.17, 24.62], [3.11, 3.28, 24.24], [0.89, 2.92, 25.18], [2.69, 4.84, 6.62], [1.45, 7.01, 7.05], [4.3, 7.56, 7.25], [2.42, 0.12, 6.86], [5.53, 6.44, 7.63], [0.19, 9.51, 8.9], [2.62, 8.25, 9.04], [0.1, 6.12, 9.31], [5.57, 0.0, 10.58], [4.19, 8.82, 11.11], [1.37, 8.91, 11.25], [2.72, 6.47, 11.07], [5.58, 6.44, 11.72], [2.79, 8.05, 13.14], [4.18, 5.64, 13.74], [1.39, 5.64, 13.74], [5.58, 8.05, 13.74], [5.58, 9.66, 14.32], [2.79, 8.05, 15.55], [5.58, 6.44, 15.78], [5.58, 9.66, 16.02], [2.79, 8.05, 17.25], [1.39, 7.25, 17.83], [4.18, 7.25, 17.83], [0.0, 4.83, 17.83], [5.58, 9.66, 18.43], [0.0, 6.44, 19.85], [4.36, 8.66, 20.6], [1.59, 9.0, 20.35], [2.64, 6.47, 20.34], [2.81, 8.02, 21.03], [4.89, 6.13, 22.19], [2.48, 4.96, 22.45], [2.37, 7.87, 22.67], [4.98, 6.46, 23.84], [3.54, 6.0, 24.63], [0.7, 5.56, 24.48], [5.26, 8.11, 24.25], [1.9, 7.75, 25.18], [4.19, 7.29, 49.38], [1.4, 7.3, 49.38], [0.13, 4.88, 48.65], [2.66, 4.88, 48.65], [1.4, 6.08, 47.97], [1.4, 3.68, 47.97], [2.65, 7.3, 47.24], [0.15, 7.3, 47.24], [1.4, 4.88, 46.51], [4.19, 4.88, 46.27], [1.4, 7.3, 44.67], [4.18, 7.3, 44.48], [2.95, 4.88, 43.77], [5.42, 4.89, 43.76], [4.18, 6.09, 43.04], [4.18, 3.68, 43.04], [5.42, 7.31, 42.32], [2.95, 7.29, 42.32], [4.18, 4.88, 41.61], [1.4, 4.89, 41.42], [4.18, 7.3, 39.8], [1.4, 7.3, 39.61], [0.16, 4.88, 38.9], [2.63, 4.89, 38.89], [1.4, 6.09, 38.17], [1.39, 3.68, 38.17], [2.63, 7.31, 37.45], [0.16, 7.29, 37.45], [1.39, 4.88, 36.74], [4.18, 4.89, 36.55], [1.4, 7.3, 34.93], [4.18, 7.3, 34.74], [2.95, 4.88, 34.02], [5.42, 4.89, 34.02], [4.18, 6.09, 33.3], [4.18, 3.68, 33.3], [5.42, 7.31, 32.58], [2.95, 7.29, 32.58], [4.18, 4.88, 31.86], [1.39, 4.83, 31.67], [4.2, 7.21, 30.06], [1.4, 7.09, 29.83], [0.12, 4.71, 29.13], [2.6, 4.68, 29.13], [1.37, 5.9, 28.39], [1.37, 3.48, 28.41], [2.66, 7.1, 27.66], [0.18, 7.14, 27.66], [1.34, 4.66, 26.99], [4.07, 4.76, 26.86], [4.19, 2.46, 49.38], [1.4, 2.47, 49.38], [0.13, 0.05, 48.65], [2.66, 0.05, 48.65], [1.4, 1.25, 47.97], [1.4, 8.51, 47.97], [2.65, 2.47, 47.24], [0.15, 2.46, 47.24], [1.4, 0.05, 46.51], [4.19, 0.05, 46.27], [1.4, 2.47, 44.67], [4.18, 2.47, 44.48], [2.95, 0.05, 43.77], [5.42, 0.06, 43.76], [4.18, 1.26, 43.04], [4.18, 8.51, 43.04], [5.42, 2.47, 42.32], [2.95, 2.46, 42.32], [4.18, 0.05, 41.61], [1.4, 0.05, 41.42], [4.18, 2.47, 39.8], [1.4, 2.47, 39.61], [0.16, 0.05, 38.9], [2.63, 0.06, 38.89], [1.4, 1.26, 38.17], [1.39, 8.51, 38.17], [2.63, 2.47, 37.45], [0.16, 2.46, 37.45], [1.39, 0.05, 36.74], [4.18, 0.05, 36.55], [1.4, 2.47, 34.93], [4.18, 2.47, 34.74], [2.95, 0.05, 34.02], [5.42, 0.06, 34.02], [4.18, 1.26, 33.3], [4.18, 8.51, 33.3], [5.42, 2.47, 32.58], [2.95, 2.46, 32.58], [4.18, 0.05, 31.86], [1.4, 9.66, 31.67], [4.17, 2.38, 30.06], [1.39, 2.26, 29.83], [0.19, 9.51, 29.13], [2.67, 9.54, 29.13], [1.42, 1.07, 28.39], [1.42, 8.31, 28.41], [2.61, 2.31, 27.66], [0.13, 2.27, 27.66], [1.45, 9.49, 26.99], [4.3, 9.59, 26.86]], "relaxed_positions_A": [[5.48, 0.01, 6.62], [4.23, 2.18, 7.05], [1.51, 2.73, 7.25], [5.21, 4.95, 6.86], [2.74, 1.61, 7.63], [2.98, 4.67, 8.9], [5.41, 3.41, 9.04], [2.88, 1.29, 9.31], [2.78, 4.83, 10.58], [1.4, 3.99, 11.11], [4.16, 4.08, 11.25], [5.51, 1.63, 11.07], [2.79, 1.61, 11.72], [0.0, 3.22, 13.14], [1.4, 0.81, 13.74], [4.18, 0.81, 13.74], [2.79, 3.22, 13.74], [2.79, 4.83, 14.32], [5.58, 3.22, 15.55], [2.79, 1.61, 15.78], [2.79, 4.83, 16.02], [5.58, 3.22, 17.25], [4.18, 2.42, 17.83], [1.4, 2.42, 17.83], [2.79, 0.0, 17.83], [2.79, 4.83, 18.43], [2.79, 1.61, 19.85], [1.2, 4.16, 20.36], [4.01, 3.83, 20.63], [0.14, 1.63, 20.37], [5.56, 3.19, 21.05], [3.44, 1.3, 22.2], [0.32, 0.11, 22.45], [0.42, 3.05, 22.69], [3.4, 1.62, 23.86], [2.13, 0.71, 24.54], [4.86, 1.16, 24.62], [3.11, 3.27, 24.28], [0.89, 2.92, 25.18], [2.69, 4.84, 6.62], [1.45, 7.01, 7.05], [4.3, 7.56, 7.25], [2.42, 0.12, 6.86], [5.53, 6.44, 7.63], [0.19, 9.51, 8.9], [2.62, 8.25, 9.04], [0.1, 6.12, 9.31], [5.57, 0.0, 10.58], [4.19, 8.82, 11.11], [1.37, 8.91, 11.25], [2.72, 6.47, 11.07], [5.58, 6.44, 11.72], [2.79, 8.05, 13.14], [4.18, 5.64, 13.74], [1.39, 5.64, 13.74], [5.58, 8.05, 13.74], [5.58, 9.66, 14.32], [2.79, 8.05, 15.55], [5.58, 6.44, 15.78], [5.58, 9.66, 16.02], [2.79, 8.05, 17.25], [1.39, 7.25, 17.83], [4.18, 7.25, 17.83], [0.0, 4.83, 17.83], [5.58, 9.66, 18.43], [0.0, 6.44, 19.85], [4.35, 8.66, 20.63], [1.59, 8.99, 20.36], [2.65, 6.46, 20.37], [2.81, 8.02, 21.05], [4.93, 6.13, 22.21], [2.46, 4.94, 22.45], [2.37, 7.88, 22.69], [4.97, 6.46, 23.86], [3.51, 5.99, 24.62], [0.66, 5.55, 24.54], [5.25, 8.1, 24.28], [1.9, 7.75, 25.18], [4.19, 7.3, 49.35], [1.4, 7.3, 49.35], [0.13, 4.89, 48.62], [2.66, 4.89, 48.62], [1.4, 6.09, 47.94], [1.4, 3.69, 47.94], [2.65, 7.3, 47.21], [0.15, 7.3, 47.21], [1.4, 4.89, 46.49], [4.19, 4.89, 46.24], [1.4, 7.31, 44.64], [4.19, 7.31, 44.45], [2.95, 4.88, 43.74], [5.42, 4.9, 43.74], [4.19, 6.1, 43.02], [4.19, 3.68, 43.01], [5.42, 7.31, 42.29], [2.95, 7.3, 42.29], [4.18, 4.89, 41.58], [1.4, 4.89, 41.39], [4.19, 7.31, 39.77], [1.4, 7.31, 39.58], [0.16, 4.88, 38.87], [2.63, 4.9, 38.86], [1.4, 6.1, 38.14], [1.4, 3.68, 38.14], [2.63, 7.31, 37.42], [0.16, 7.3, 37.42], [1.39, 4.89, 36.71], [4.19, 4.89, 36.52], [1.4, 7.31, 34.9], [4.19, 7.31, 34.71], [2.95, 4.88, 33.99], [5.42, 4.9, 33.99], [4.19, 6.1, 33.27], [4.19, 3.68, 33.27], [5.42, 7.31, 32.55], [2.95, 7.3, 32.55], [4.18, 4.89, 31.84], [1.39, 4.84, 31.65], [4.19, 7.21, 30.03], [1.4, 7.07, 29.83], [0.13, 4.69, 29.13], [2.6, 4.67, 29.12], [1.37, 5.89, 28.39], [1.37, 3.46, 28.42], [2.65, 7.08, 27.67], [0.17, 7.12, 27.67], [1.34, 4.64, 27.01], [4.07, 4.78, 26.84], [4.19, 2.47, 49.35], [1.4, 2.47, 49.35], [0.13, 0.06, 48.62], [2.66, 0.06, 48.62], [1.4, 1.26, 47.94], [1.4, 8.52, 47.94], [2.65, 2.47, 47.21], [0.15, 2.47, 47.21], [1.4, 0.06, 46.49], [4.19, 0.06, 46.24], [1.4, 2.47, 44.64], [4.19, 2.48, 44.45], [2.95, 0.05, 43.74], [5.42, 0.07, 43.74], [4.19, 1.27, 43.02], [4.19, 8.51, 43.01], [5.42, 2.48, 42.29], [2.95, 2.47, 42.29], [4.18, 0.06, 41.58], [1.4, 0.06, 41.39], [4.19, 2.47, 39.77], [1.4, 2.48, 39.58], [0.16, 0.05, 38.87], [2.63, 0.07, 38.86], [1.4, 1.27, 38.14], [1.4, 8.51, 38.14], [2.63, 2.48, 37.42], [0.16, 2.47, 37.42], [1.39, 0.06, 36.71], [4.19, 0.06, 36.52], [1.4, 2.47, 34.9], [4.19, 2.48, 34.71], [2.95, 0.05, 33.99], [5.42, 0.07, 33.99], [4.19, 1.27, 33.27], [4.19, 8.51, 33.27], [5.42, 2.48, 32.55], [2.95, 2.47, 32.55], [4.18, 0.06, 31.84], [1.4, 9.67, 31.65], [4.18, 2.38, 30.03], [1.39, 2.24, 29.83], [0.19, 9.5, 29.12], [2.66, 9.52, 29.13], [1.42, 1.05, 28.39], [1.42, 8.3, 28.42], [2.62, 2.29, 27.67], [0.14, 2.25, 27.67], [1.45, 9.47, 27.01], [4.3, 9.61, 26.84]], "largest_force_eV_per_A": 0.015}, "run_times": ["structure search with the learned potential PET-MAD and D3 (178 atoms): 419 s on 16 vCPUs (AMD EPYC).", "r²SCAN+rVV10 potentials and edges of a bulk crystal in our DFT code, 2 runs (10 to 13 atoms): 5 to 11 s each on 16 vCPUs (AMD EPYC).", "HSE06 band edges of a bulk crystal in our DFT code, 2 runs (10 to 13 atoms): 9 to 22 s each on 16 vCPUs (AMD EPYC).", "r²SCAN+rVV10 relaxation of a slab in our DFT code, 3 runs (78 to 178 atoms): 89 to 734 s each on 16 vCPUs (AMD EPYC, Intel Xeon).", "r²SCAN+rVV10 single point of a slab in our DFT code, 3 runs (78 to 178 atoms): 37 to 156 s each on 16 vCPUs (AMD EPYC)."]}